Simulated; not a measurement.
{"property": "how strain changes a point defect's energies", "host": "bixbyite Y2O3", "formula": "Y2O3", "defect": "Hf on a site of Y paired with N on a site of O", "symbol": "Hf_Y–N_O", "method": "Plane-wave PAW DFT, in a supercell of 160 sites with one k-point away from Γ, Gaussian smearing of 0.01 eV and no symmetry, at 0 K and without vibrations, dispersion or spin–orbit coupling. Each charge starts from its own lowest site, structure and spin, which a search of many sites, rebonded shapes and random moves had found in r²SCAN and HSE06, without strain and with an older build. HSE06 relaxed the atoms to 0.005 eV/Å without strain, and to 0.01 at each strain of the series. DD-r²SCAN and r²SCAN each moved the atoms again, without strain. Each method has its own lattice and elastic constants, and its cutoff's middle is 510 eV in HSE06, 570 eV in DD-r²SCAN and 570 eV in r²SCAN. DD-r²SCAN is a dielectric-dependent global hybrid on r²SCAN, whose 26.7% of exact exchange is the inverse of r²SCAN's optical permittivity. Each relaxed cell was searched for lower electronic states, with an open shell's net spin held. A strained one starts from the unstrained structure and magnetic order, so another form may come lower under strain. Dipoles come from the stress less the perfect supercell's, averaged over the defect's own symmetry. Charged formation energies have Kumagai and Oba's correction, with r²SCAN's static permittivity and its slope in the strain. Their dipoles take the band edge's own slope, in place of the program's estimated offset.", "known_error": "Against measurements, and as a share of their mean size, HSE06 missed the volumes of 12 dopants in Si, Ge, GaAs and diamond by 20% on average, the pressure shifts of 16 levels in Si, Ge, GaAs and InP by 19%, and the traceless dipoles of 6 defects in Si and diamond by 26%, with every clear sign right. Most of those levels' shifts are largely the band's own. No other host was checked, and so no oxide or nitride.", "definitions": "Strain and stress are positive in tension. The conventional cell's a lies along x and its b in the plane of x and y, and tensors are listed as xx, yy, zz, yz, xz and xy. The elastic dipole is minus the formation energy's slope in the strain, with the atoms' chemical potentials fixed. The relaxation volume is that energy's slope in the pressure, where 1 Å³ is 6.24 meV/GPa. It's the crystal's change of volume at a fixed number of sites. An atom's listed neighbours are only its nearest, and may leave out bonds that are over about a tenth longer. A charged defect's values depend on where its electrons go, and have the Fermi level tied to the valence band's top unless they name the conduction band. Where a strain splits either edge, dipoles and slopes take its mean, while the series takes the highest valence state and the lowest conduction one. Under biaxial strain the crystal is a film on the named plane with a free face, and under uniaxial stress a bar along the named direction with free sides, both by linear elasticity. Slopes are for the printed orientation under each equivalent plane or direction. The series takes at each sign the one that lowers the energy most, as if the defect could turn. Each charge is oriented and turned by itself, so the difference of two charges' printed slopes needn't be a level's. The values hold only for the printed form and its copies under the host's symmetry. Any form on an unlike site or along an unlike bond wasn't strained, though it can lie close in energy and have slopes of the other sign.", "notes": ["By the search it can also take the charge +3 and +5, at which it wasn't strained.", "All the methods share a supercell and k-point that needn't have the host's symmetry. Where an unpaired electron has nearly equal orbitals to choose from, that can pick one or turn the dipole.", "In HSE06 the charge -1 has a carrier that is only weakly bound, and spreads over many atoms. Its dipole's shape and axis may follow the supercell and its k-point, so those, its slopes and its series away from pure pressure are unreliable in every method."], "host_crystal": {"space_group": "Ia-3", "a_b_c_Å": {"HSE06": [10.587, 10.587, 10.587], "DD-r²SCAN": [10.566, 10.566, 10.566], "r²SCAN": [10.609, 10.609, 10.609]}, "volume_per_atom_Å3": {"HSE06": 14.83, "DD-r²SCAN": 14.75, "r²SCAN": 14.93}, "bulk_modulus_GPa": {"HSE06": 149, "DD-r²SCAN": 156, "r²SCAN": 149}, "elastic_constants_in_HSE06_GPa": {"C11": 226, "C12": 110, "C44": 76}, "band_gap_eV": {"HSE06": 5.69, "DD-r²SCAN": 6.87, "r²SCAN": 4.67}, "gap_under_pressure_meV_per_GPa": {"HSE06": 28.9, "DD-r²SCAN": 29.2, "r²SCAN": 27.2}, "dipole_to_add_per_unit_charge_for_the_conduction_band_in_HSE06_eV": [4.3, 4.3, 4.3, 0.0, 0.0, 0.0]}, "states": [{"charge": 1, "net_spin_μB": 1, "structure_in_HSE06": {"point_group_within_0.04_Å": "1", "in_words": "One Hf has 5 O at 2.10 to 2.18 Å and 1 N at 2.14 Å, and lies on a site of Y, which in the perfect crystal has 6 neighbours at a mean 2.28 Å. One N has 1 Hf at 2.14 Å and 3 Y at 2.39 to 2.50 Å, and lies 0.24 Å from a site of O, which in the perfect crystal has 4 neighbours at a mean 2.28 Å. The largest moments, in μB, are 0.73 on N.", "nearest_atoms_Å": ["Hf -0.82 0.50 -0.47", "N 0.82 -0.50 0.47", "O -1.49 1.99 0.84", "O -1.48 -1.02 -1.77", "O 0.77 1.52 -1.41", "O -1.90 -0.73 0.94", "O -1.97 1.70 -1.88", "Y 2.29 0.15 2.24", "Y 2.28 -2.21 -0.47", "Y -0.39 -2.19 1.86"]}, "Bader_charges_and_volumes_in_HSE06": "Hf +2.67 e and 10.6 Å³; N -1.41 e and 17.8 Å³; the perfect host's O -1.49 e and 16.2 Å³; the perfect host's Y +2.23 e and 12.8 Å³", "elastic_dipole_eV": {"HSE06": [-4.4, -4.7, -4.7, 0.9, 1.5, -1.3], "DD-r²SCAN": [-4.7, -5.1, -5.0, 0.8, 1.7, -1.4], "r²SCAN": [-4.7, -5.1, -5.0, 0.9, 1.5, -1.3]}, "relaxation_volume_Å3": {"HSE06": -5.0, "DD-r²SCAN": -5.1, "r²SCAN": -5.3}, "relaxation_volume_with_the_Fermi_level_at_the_conduction_band_Å3": {"HSE06": -0.3, "DD-r²SCAN": -0.4, "r²SCAN": -1.0}, "slopes_of_the_formation_energy": {"meV_per_%_of_biaxial_strain": {"(0 0 1), (0 1 0)": {"HSE06": 45, "DD-r²SCAN": 47, "r²SCAN": 47}, "(1 0 0)": {"HSE06": 51, "DD-r²SCAN": 54, "r²SCAN": 54}}, "meV_per_%_of_strain_under_uniaxial_stress": {"[1 1 0]": {"HSE06": 34, "DD-r²SCAN": 36, "r²SCAN": 34}, "[1 -1 0]": {"HSE06": 3, "DD-r²SCAN": 2, "r²SCAN": 4}, "[1 0 -1]": {"HSE06": 36, "DD-r²SCAN": 39, "r²SCAN": 37}, "[1 0 1]": {"HSE06": 0, "DD-r²SCAN": -1, "r²SCAN": 0}, "[0 1 -1]": {"HSE06": 31, "DD-r²SCAN": 32, "r²SCAN": 33}, "[0 1 1]": {"HSE06": 10, "DD-r²SCAN": 12, "r²SCAN": 11}}}}, {"charge": 0, "net_spin_μB": 0, "structure_in_HSE06": {"point_group_within_0.1_Å": "1", "in_words": "One Hf has 1 N at 2.03 Å and 5 O at 2.12 to 2.24 Å, and lies on a site of Y, which in the perfect crystal has 6 neighbours at a mean 2.28 Å. One N has 1 Hf at 2.03 Å and 3 Y at 2.27 to 2.34 Å, and lies 0.18 Å from a site of O, which in the perfect crystal has 4 neighbours at a mean 2.28 Å.", "nearest_atoms_Å": ["N -0.72 -0.63 0.33", "Hf 0.72 0.63 -0.33", "O -0.29 1.65 -1.90", "O 1.86 -0.30 -1.89", "O 2.30 1.99 0.40", "O -0.42 2.12 0.85", "O 2.03 -0.73 0.87", "Y -1.85 -2.30 -0.71", "Y -1.84 0.64 1.90", "Y 0.42 -1.95 1.90"]}, "Bader_charges_and_volumes_in_HSE06": "Hf +2.62 e and 11.0 Å³; N -1.88 e and 18.2 Å³", "elastic_dipole_eV": {"HSE06": [-5.0, -4.9, -5.7, 0.8, 0.8, 1.8], "DD-r²SCAN": [-5.3, -5.2, -6.2, 0.9, 0.9, 2.0], "r²SCAN": [-5.2, -5.1, -6.0, 0.8, 0.8, 1.8]}, "relaxation_volume_Å3": {"HSE06": -5.6, "DD-r²SCAN": -5.7, "r²SCAN": -5.9}, "slopes_of_the_formation_energy": {"meV_per_%_of_biaxial_strain": {"(0 0 1)": {"HSE06": 42, "DD-r²SCAN": 43, "r²SCAN": 43}, "(0 1 0)": {"HSE06": 59, "DD-r²SCAN": 63, "r²SCAN": 61}, "(1 0 0)": {"HSE06": 57, "DD-r²SCAN": 60, "r²SCAN": 59}}, "meV_per_%_of_strain_under_uniaxial_stress": {"[1 1 0]": {"HSE06": -5, "DD-r²SCAN": -6, "r²SCAN": -5}, "[1 -1 0]": {"HSE06": 39, "DD-r²SCAN": 41, "r²SCAN": 39}, "[1 0 -1], [0 1 -1]": {"HSE06": 33, "DD-r²SCAN": 35, "r²SCAN": 34}, "[1 0 1], [0 1 1]": {"HSE06": 13, "DD-r²SCAN": 14, "r²SCAN": 14}}}}, {"charge": -1, "net_spin_μB": 1, "structure_in_HSE06": {"point_group_within_0.04_Å": "1", "in_words": "One Hf has 1 N at 2.03 Å and 5 O at 2.08 to 2.34 Å, and lies on a site of Y, which in the perfect crystal has 6 neighbours at a mean 2.28 Å. One N has 1 Hf at 2.03 Å and 3 Y at 2.30 to 2.33 Å, and lies 0.15 Å from a site of O, which in the perfect crystal has 4 neighbours at a mean 2.28 Å.", "nearest_atoms_Å": ["N 0.75 -0.50 0.46", "Hf -0.75 0.51 -0.46", "O -1.48 1.98 0.82", "O -1.52 -0.94 -1.82", "O 0.73 1.67 -1.52", "O -2.06 -0.67 0.90", "Y 2.17 -2.04 -0.50", "Y 2.17 0.23 2.12", "Y -0.42 -2.04 1.76", "O -2.02 1.81 -1.93"]}, "Bader_charges_and_volumes_in_HSE06": "Hf +2.63 e and 11.0 Å³; N -1.89 e and 18.1 Å³", "elastic_dipole_eV": {"HSE06": [-2.0, -2.2, -1.5, 0.0, 0.0, -1.5], "DD-r²SCAN": [-2.2, -2.4, -1.8, 0.0, 0.1, -1.6], "r²SCAN": [-2.4, -2.4, -1.8, 0.0, 0.1, -1.5]}, "relaxation_volume_Å3": {"HSE06": -2.0, "DD-r²SCAN": -2.2, "r²SCAN": -2.4}, "relaxation_volume_with_the_Fermi_level_at_the_conduction_band_Å3": {"HSE06": -6.7, "DD-r²SCAN": -6.9, "r²SCAN": -6.7}, "slopes_of_the_formation_energy": {"meV_per_%_of_biaxial_strain": {"(0 0 1)": {"HSE06": 27, "DD-r²SCAN": 29, "r²SCAN": 30}, "(0 1 0)": {"HSE06": 14, "DD-r²SCAN": 16, "r²SCAN": 18}, "(1 0 0)": {"HSE06": 17, "DD-r²SCAN": 19, "r²SCAN": 19}}, "meV_per_%_of_strain_under_uniaxial_stress": {"[1 1 0]": {"HSE06": 29, "DD-r²SCAN": 31, "r²SCAN": 30}, "[1 -1 0]": {"HSE06": -7, "DD-r²SCAN": -7, "r²SCAN": -7}, "[1 0 -1], [1 0 1], [0 1 -1], [0 1 1]": {"HSE06": 6, "DD-r²SCAN": 7, "r²SCAN": 7}}}}], "levels": [{"transition": "(+1/0)", "notes": ["These charges' lowest forms are different centres, on unlike sites, along unlike axes or with their parts exchanged. So this level and its shifts hold only if the defect can move from one to the other."], "above_the_valence_band_eV": {"HSE06": 2.05, "DD-r²SCAN": 2.88, "r²SCAN": 1.34}, "growth_of_its_distance_from_the_valence_band_meV_per_GPa": {"HSE06": -4, "DD-r²SCAN": -4, "r²SCAN": -3}, "growth_of_its_distance_from_the_conduction_band_meV_per_GPa": {"HSE06": 33, "DD-r²SCAN": 33, "r²SCAN": 31}}, {"transition": "(0/-1)", "notes": ["These charges' lowest forms are different centres, on unlike sites, along unlike axes or with their parts exchanged. So this level and its shifts hold only if the defect can move from one to the other."], "above_the_valence_band_eV": {"HSE06": 5.46, "DD-r²SCAN": 6.22, "r²SCAN": 4.65}, "growth_of_its_distance_from_the_valence_band_meV_per_GPa": {"HSE06": 22, "DD-r²SCAN": 22, "r²SCAN": 22}, "growth_of_its_distance_from_the_conduction_band_meV_per_GPa": {"HSE06": 7, "DD-r²SCAN": 7, "r²SCAN": 5}}], "agreement_of_the_methods": "Each of the defect's volumes and slopes has 3 methods. Of the 24 that aren't close to zero, they agree on every sign, and their range is a median 6% of the largest size. They agree on the order of the charges' volumes.", "series_in_HSE06": {"hydrostatic_pressure": {"volume_change_%": [-1.5, 0.0, 1.5], "pressure_GPa": [2.31, 0.0, -2.16], "band_gap_eV": [5.75, 5.685, 5.621], "charge_+1": {"change_in_formation_energy_meV": [-70, 0, 68], "the_same_at_the_conduction_band_meV": [-5, 0, 3], "mean_distance_from_Hf_to_its_5_nearest_O_Å": [2.124, 2.132, 2.139], "mean_distance_from_N_to_its_1_nearest_Hf_Å": [2.128, 2.136, 2.144]}, "charge_0": {"change_in_formation_energy_meV": [-78, 0, 77], "mean_distance_from_Hf_to_its_1_nearest_N_Å": [2.025, 2.03, 2.036], "mean_distance_from_N_to_its_1_nearest_Hf_Å": [2.025, 2.03, 2.036]}, "charge_-1": {"change_in_formation_energy_meV": [-30, 0, 29], "mean_distance_from_Hf_to_its_1_nearest_N_Å": [2.023, 2.029, 2.035], "mean_distance_from_N_to_its_1_nearest_Hf_Å": [2.023, 2.029, 2.035]}, "(+1/0)_between_different_centres_above_the_valence_band_eV": [2.039, 2.048, 2.057], "(0/-1)_between_different_centres_above_the_valence_band_eV": [5.512, 5.463, 5.415]}, "biaxial_strain_on_(0 0 1)_unless_another_is_named": {"strain_%": [-2.0, -1.0, 0.0, 1.0, 2.0], "stress_GPa": [-4.82, -2.34, 0.0, 2.22, 4.31], "volume_change_per_unit_strain": 1.02, "band_gap_eV": [5.732, 5.714, 5.685, 5.617, 5.537], "rise_of_the_valence_top_beyond_its_mean_slope_meV": [33, 13, 0, 23, 56], "charge_+1": {"plane": ["(1 0 0)", "(1 0 0)", null, "(0 1 0)", "(0 1 0)"], "change_in_formation_energy_meV": [-87, -42, 0, 66, 140], "the_same_at_the_conduction_band_meV": [-41, -14, 0, -2, -8], "mean_distance_from_Hf_to_its_5_nearest_O_Å": [2.12, 2.126, 2.132, 2.137, 2.142], "mean_distance_from_N_to_its_1_nearest_Hf_Å": [2.134, 2.134, 2.136, 2.143, 2.15]}, "charge_0": {"plane": ["(0 1 0)", "(0 1 0)", null, "(0 0 1)", "(0 0 1)"], "change_in_formation_energy_meV": [-114, -58, 0, 43, 87], "mean_distance_from_Hf_to_its_1_nearest_N_Å": [2.025, 2.027, 2.03, 2.034, 2.038], "mean_distance_from_N_to_its_1_nearest_Hf_Å": [2.025, 2.027, 2.03, 2.034, 2.038]}, "charge_-1": {"plane": ["(0 0 1)", "(0 0 1)", null, "(0 1 0)", "(0 1 0)"], "change_in_formation_energy_meV": [-76, -38, 0, -5, -16], "mean_distance_from_Hf_to_its_1_nearest_N_Å": [2.016, 2.023, 2.029, 2.034, 2.039], "mean_distance_from_N_to_its_1_nearest_Hf_Å": [2.016, 2.023, 2.029, 2.034, 2.039]}, "(+1/0)_between_different_centres_above_the_valence_band_eV": [2.022, 2.033, 2.048, 2.025, 1.995], "(0/-1)_between_different_centres_above_the_valence_band_eV": [5.5, 5.483, 5.463, 5.415, 5.36]}, "uniaxial_stress_along_[1 1 0]_unless_another_is_named": {"strain_%": [-1.0, 0.0, 1.0], "stress_GPa": [-1.86, 0.0, 1.8], "volume_change_per_unit_strain": 0.41, "band_gap_eV": [5.696, 5.685, 5.658], "rise_of_the_valence_top_beyond_its_mean_slope_meV": [5, 0, 8], "charge_+1": {"direction": ["[1 0 -1]", null, "[1 0 1]"], "change_in_formation_energy_meV": [-31, 0, 8], "the_same_at_the_conduction_band_meV": [-20, 0, -20], "mean_distance_from_Hf_to_its_5_nearest_O_Å": [2.129, 2.132, 2.133], "mean_distance_from_N_to_its_1_nearest_Hf_Å": [2.137, 2.136, 2.143]}, "charge_0": {"direction": ["[1 -1 0]", null, "[1 1 0]"], "change_in_formation_energy_meV": [-39, 0, -5], "mean_distance_from_Hf_to_its_1_nearest_N_Å": [2.032, 2.03, 2.036], "mean_distance_from_N_to_its_1_nearest_Hf_Å": [2.032, 2.03, 2.036]}, "charge_-1": {"direction": ["[1 1 0]", null, "[1 -1 0]"], "change_in_formation_energy_meV": [-34, 0, -14], "mean_distance_from_Hf_to_its_1_nearest_N_Å": [2.03, 2.029, 2.035], "mean_distance_from_N_to_its_1_nearest_Hf_Å": [2.03, 2.029, 2.035]}, "(+1/0)_between_different_centres_above_the_valence_band_eV": [2.04, 2.048, 2.035], "(0/-1)_between_different_centres_above_the_valence_band_eV": [5.468, 5.463, 5.455]}}, "run_times": ["HSE06 relaxation and search for lower states of the perfect supercell, in the DFT code (160 atoms): 39 s on one H200.", "HSE06 relaxation and search for lower states, in the DFT code, 3 runs (160 atoms): 42 to 58 s each on one H100.", "HSE06 relaxations and searches for lower states under strain of the perfect supercell, in the DFT code, 6 runs (160 atoms): 63 to 134 s each on one H200.", "HSE06 relaxations and searches for lower states under strain of the perfect supercell, in the DFT code, 2 runs (160 atoms): 72 to 123 s each on one H100.", "HSE06 relaxations and searches for lower states under strain, in the DFT code, 3 runs (160 atoms): 253 to 310 s each on one H100.", "DD-r²SCAN relaxation and search for lower states of the perfect supercell, in the DFT code (160 atoms): 51 s on one H200.", "DD-r²SCAN relaxation and search for lower states, in the DFT code, 3 runs (160 atoms): 58 to 86 s each on one H100.", "r²SCAN relaxation and search for lower states of the perfect supercell, in the DFT code (160 atoms): 117 s on 16 vCPUs (AMD EPYC).", "r²SCAN relaxation and search for lower states, in the DFT code, 3 runs (160 atoms): 290 to 693 s each on 16 vCPUs (AMD EPYC 9755, Intel Xeon 6975P-C)."]}